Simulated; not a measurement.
{"property": "energy of slip along a plane", "host": "TiB2", "host_structure": "AlB2-type", "slip": "slip by 1/3[1 1 -2 0] on (0 0 0 1)", "series": ["The slip by 1/3[1 1 -2 0] on (0 0 0 1) in AlB2-type crystals", "Slip in AlB2-type TiB2"], "definition": "It's the generalised stacking-fault energy: the excess over the perfect crystal, for each unit of area, as the crystal above a plane slips on that below. Its highest value is the unstable fault energy, and isn't a dislocation's Peierls barrier. On the straight path the atoms and the cell relax only along the normal. Its second half mirrors its first. On the free path they also relax sideways, at right angles to the vector. No atom relaxes along the vector, and the plane keeps its smallest cell, so a lower route may exist. This slip was chosen for its wide gap and short vector, and needn't be one that the crystal uses. Where the plane has unlike gaps between its layers of atoms, the curve is for one of them, which the structure shows.", "method": "r²SCAN, with plane waves and PAW, in a leaning periodic cell of 21 atoms with no vacuum, and one slip plane in its 23 Å. The learned potential PET-MAD mapped 121 shifts, up to 1.1 Å to either side of the straight path. Its lowest route gave the free path's starts. The plane waves faded out smoothly about a cutoff of 360 eV, with Gaussian smearing of 0.2 eV, and energies are taken to zero width. It was relaxed on 11×11×1 (generalised) k-points, and its energy is on 19×19×2 (generalised). The DFT code's search for lower electronic states ran on each final structure, and included magnetic ones. PBEsol, RPBE and LDA repeated the highest points as single points on r²SCAN's structures, at 330, 330 and 330 eV. The structures were scaled by 0.995 for PBEsol, 1.008 for RPBE and 0.987 for LDA, which brings the pure host to that functional's own volume. There is no spin–orbit coupling, and no vibration or temperature. Neighbours are listed out to 2.13 Å, or to 1.22 times the nearest one's distance if that is more.", "known_errors": "The energy of slip hasn't been checked against measurements. Cells half as long again moved six curves' tops by 0.3% on average. A search on a wider grid, with about four times the points, found no lower unbroken path for any of 20 curves drawn at random.", "geometry_r2SCAN": {"vector_in_the_printed_cells_ang": [-3.025, 0.0, 0.0], "its_length_ang": 3.025, "gap_between_the_atomic_planes_ang": 1.611}, "straight_path": {"highest_energy_mJ_per_m2": {"r2SCAN": 3774, "PBEsol": 3973, "RPBE": 3503, "LDA": 4128}, "agreement": "The methods agree on the sign. They span 625, or 16% of their mean size.", "its_share_of_the_vector": 0.5, "steepest_slope_r2SCAN_GPa": 44.35, "curve_r2SCAN": {"share_of_the_vector": [0.1, 0.2, 0.3, 0.4, 0.5], "energy_mJ_per_m2": [640, 1932, 2961, 3568, 3774], "restoring_stress_GPa": [38.14, 41.04, 26.52, 12.93, 0.0], "expansion_along_the_normal_ang": [0.06, 0.21, 0.34, 0.44, 0.48], "shortest_distance_across_the_plane_ang": ["Ti–B 2.25", "Ti–B 2.25", "Ti–B 2.29", "Ti–B 2.32", "Ti–B 2.33"]}, "at_the_highest_point_r2SCAN": {"on_the_coarser_mesh_mJ_per_m2": 3794, "nearest_inequivalent_atoms": [{"element": "Ti", "height_ang": -4.24, "neighbours_ang": "12 B at 2.381", "bader_charge_e": 1.54}, {"element": "B", "height_ang": -2.62, "neighbours_ang": "3 B at 1.746", "bader_charge_e": -0.85}, {"element": "Ti", "height_ang": -1.08, "neighbours_ang": "2 B at 2.325, 6 B at 2.331", "bader_charge_e": 1.43}, {"element": "B", "height_ang": 1.08, "neighbours_ang": "3 B at 1.746", "bader_charge_e": -0.65}, {"element": "Ti", "height_ang": 2.66, "neighbours_ang": "6 B at 2.358, 6 B at 2.378", "bader_charge_e": 1.57}, {"element": "B", "height_ang": 4.28, "neighbours_ang": "3 B at 1.746", "bader_charge_e": -0.77}], "cell_ang": [[3.025, 0.0, 0.0], [1.512, 2.62, 0.0], [-1.512, 0.0, 23.03]], "atoms_ang": ["B 3.025 1.746 0.759", "B 1.512 0.873 0.759", "Ti 0.000 0.000 2.368", "B 3.025 1.746 3.984", "B 1.512 0.873 3.984", "Ti 0.000 0.000 5.600", "B 3.025 1.746 7.219", "B 1.512 0.873 7.219", "Ti 0.000 0.000 8.764", "B 1.512 1.746 10.919", "B 0.000 0.873 10.919", "Ti 1.512 0.000 12.504", "B 1.512 1.746 14.117", "B 0.000 0.873 14.117", "Ti 1.512 0.000 15.723", "B 1.512 1.746 17.341", "B 0.000 0.873 17.341", "Ti 1.512 0.000 18.954", "B 1.512 1.746 20.565", "B 0.000 0.873 20.565", "Ti 1.512 0.000 22.177"]}}, "free_path": {"highest_energy_mJ_per_m2": {"r2SCAN": 3260, "PBEsol": 3455, "RPBE": 3052, "LDA": 3586}, "agreement": "The methods agree on the sign. They span 534, or 16% of their mean size.", "its_share_of_the_vector": 0.4, "curve_r2SCAN": {"share_of_the_vector": [0.1, 0.2, 0.3, 0.4, 0.5, 0.6, 0.7, 0.8, 0.9], "energy_mJ_per_m2": [639, 1927, 2955, 3260, 3173, 3260, 2955, 1927, 639], "restoring_stress_GPa": [38.07, 40.94, 26.55, -2.51, 0.0, 2.51, -26.56, -40.94, -38.07], "expansion_along_the_normal_ang": [0.06, 0.2, 0.34, 0.4, 0.38, 0.4, 0.34, 0.2, 0.06], "move_to_the_side_ang": [0.0, 0.0, 0.0, -0.72, -0.88, -0.72, 0.0, 0.0, 0.0], "shortest_distance_across_the_plane_ang": ["Ti–B 2.25", "Ti–B 2.26", "Ti–B 2.29", "Ti–B 2.17", "Ti–B 2.15", "Ti–B 2.17", "Ti–B 2.29", "Ti–B 2.26", "Ti–B 2.25"]}, "at_the_highest_point_r2SCAN": {"on_the_coarser_mesh_mJ_per_m2": 3280, "nearest_inequivalent_atoms": [{"element": "B", "height_ang": -2.63, "neighbours_ang": "3 B at 1.747", "bader_charge_e": -0.84}, {"element": "Ti", "height_ang": -1.07, "neighbours_ang": "1 B at 2.175, 3 B at 2.338, 2 B at 2.352, 1 B at 2.357, 1 B at 2.498, 1 B at 2.531", "bader_charge_e": 1.45}, {"element": "B", "height_ang": 0.86, "neighbours_ang": "3 B at 1.760", "bader_charge_e": -0.48}, {"element": "B", "height_ang": 1.07, "neighbours_ang": "3 B at 1.760", "bader_charge_e": -0.88}, {"element": "Ti", "height_ang": 2.56, "neighbours_ang": "2 B at 2.289, 1 B at 2.299, 3 B at 2.380, 3 B at 2.388, 1 B at 2.430, 2 B at 2.440", "bader_charge_e": 1.56}, {"element": "B", "height_ang": 4.18, "neighbours_ang": "3 B at 1.746", "bader_charge_e": -0.78}], "cell_ang": [[3.025, 0.0, 0.0], [1.512, 2.62, 0.0], [-1.21, 0.717, 22.95]], "atoms_ang": ["B 3.025 1.697 0.890", "B 1.512 0.824 0.892", "Ti 1.512 2.570 2.501", "B 3.025 1.697 4.114", "B 1.512 0.824 4.119", "Ti 1.512 2.570 5.731", "B 3.025 1.698 7.334", "B 1.512 0.824 7.358", "Ti 1.512 2.567 8.912", "B 1.815 2.424 11.061", "B 0.302 1.551 10.847", "Ti 1.815 0.669 12.546", "B 1.815 2.416 14.175", "B 0.302 1.543 14.162", "Ti 1.815 0.669 15.775", "B 1.815 2.415 17.394", "B 0.302 1.542 17.391", "Ti 1.815 0.669 19.005", "B 1.815 2.415 20.617", "B 0.302 1.542 20.617", "Ti 1.815 0.669 22.229"]}}, "perfect_crystal_r2SCAN": {"space_group": "P6/mmm (191)", "unstrained_cell_to_which_the_indices_refer": {"a_ang": 3.025, "b_ang": 3.025, "c_ang": 3.222, "alpha": 90.0, "beta": 90.0, "gamma": 120.0}, "bulk_modulus_at_fixed_shape_and_sites_GPa": 263, "atoms": [{"element": "B", "neighbours_ang": "3 B at 1.746", "bader_charge_e": -0.77}, {"element": "Ti", "neighbours_ang": "12 B at 2.376", "bader_charge_e": 1.54}]}, "run_times": ["r²SCAN relaxation of the perfect crystal, in the DFT code (3 atoms): 19 s on 8 vCPUs (AMD EPYC).", "a search of paths of slip on the learned potential PET-MAD (12 atoms): 21 s on 16 vCPUs (Intel Xeon).", "r²SCAN single points of the perfect crystal, in the DFT code (21 atoms): 37 s on 8 vCPUs (AMD EPYC).", "r²SCAN relaxations and single points along a slip, in the DFT code, 3 runs (21 atoms): 119 to 771 s each on 16 vCPUs (AMD EPYC).", "PBEsol search for the perfect crystal's volume, in the DFT code (3 atoms): 17 s on 8 vCPUs (Intel Xeon).", "PBEsol single points on r²SCAN's structures, in the DFT code (21 atoms): 127 s on 16 vCPUs (Intel Xeon 6975P-C).", "RPBE search for the perfect crystal's volume, in the DFT code (3 atoms): 18 s on 8 vCPUs (Intel Xeon).", "RPBE single points on r²SCAN's structures, in the DFT code (21 atoms): 129 s on 16 vCPUs (Intel Xeon).", "LDA search for the perfect crystal's volume, in the DFT code (3 atoms): 17 s on 8 vCPUs (Intel Xeon).", "LDA single points on r²SCAN's structures, in the DFT code (21 atoms): 235 s on 16 vCPUs (Intel Xeon)."]}